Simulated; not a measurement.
{"property": "how strain changes a point defect's energies", "host": "monoclinic HfO2", "formula": "HfO2", "defect": "C on a site of O paired with W on a site of Hf", "symbol": "C_O–W_Hf", "method": "Plane-wave PAW DFT, in a supercell of 144 sites with one k-point away from Γ, Gaussian smearing of 0.01 eV and no symmetry, at 0 K and without vibrations, dispersion or spin–orbit coupling. Each charge starts from its own lowest site, structure and spin, which a search of many sites, rebonded shapes and random moves had found in r²SCAN and HSE06, without strain and with an older build. HSE06 relaxed the atoms to 0.005 eV/Å without strain, and to 0.01 at each strain of the series. DD-r²SCAN and r²SCAN each moved the atoms again, without strain. Each method has its own lattice and elastic constants, and its cutoff's middle is 510 eV in HSE06, 570 eV in DD-r²SCAN and 570 eV in r²SCAN. DD-r²SCAN is a dielectric-dependent global hybrid on r²SCAN, whose 22.0% of exact exchange is the inverse of r²SCAN's optical permittivity. Each relaxed cell was searched for lower electronic states, with an open shell's net spin held. A strained one starts from the unstrained structure and magnetic order, so another form may come lower under strain. Dipoles come from the stress less the perfect supercell's, averaged over the defect's own symmetry. Charged formation energies have Kumagai and Oba's correction, with r²SCAN's static permittivity and its slope in the strain. Their dipoles take the band edge's own slope, in place of the program's estimated offset.", "known_error": "Against measurements, and as a share of their mean size, HSE06 missed the volumes of 12 dopants in Si, Ge, GaAs and diamond by 20% on average, the pressure shifts of 16 levels in Si, Ge, GaAs and InP by 19%, and the traceless dipoles of 6 defects in Si and diamond by 26%, with every clear sign right. Most of those levels' shifts are largely the band's own. No other host was checked, and so no oxide or nitride.", "definitions": "Strain and stress are positive in tension. The conventional cell's a lies along x and its b in the plane of x and y, and tensors are listed as xx, yy, zz, yz, xz and xy. The elastic dipole is minus the formation energy's slope in the strain, with the atoms' chemical potentials fixed. The relaxation volume is that energy's slope in the pressure, where 1 Å³ is 6.24 meV/GPa. It's the crystal's change of volume at a fixed number of sites. An atom's listed neighbours are only its nearest, and may leave out bonds that are over about a tenth longer. A charged defect's values depend on where its electrons go, and have the Fermi level tied to the valence band's top unless they name the conduction band. Where a strain splits either edge, dipoles and slopes take its mean, while the series takes the highest valence state and the lowest conduction one. Under biaxial strain the crystal is a film on the named plane with a free face, and under uniaxial stress a bar along the named direction with free sides, both by linear elasticity. The values hold only for the printed form and its copies under the host's symmetry. Any form on an unlike site or along an unlike bond wasn't strained, though it can lie close in energy and have slopes of the other sign.", "notes": ["By the search it can also take the charge -4, -3, +2, +4, +5, +7 and +8, at which it wasn't strained.", "All the methods share a supercell and k-point that needn't have the host's symmetry. Where an unpaired electron has nearly equal orbitals to choose from, that can pick one or turn the dipole."], "host_crystal": {"space_group": "P2_1/c", "a_b_c_Å": {"HSE06": [5.127, 5.174, 5.302], "DD-r²SCAN": [5.102, 5.164, 5.274], "r²SCAN": [5.113, 5.182, 5.295]}, "β_in_HSE06_degrees": 99.6, "volume_per_atom_Å3": {"HSE06": 11.56, "DD-r²SCAN": 11.42, "r²SCAN": 11.53}, "bulk_modulus_GPa": {"HSE06": 209, "DD-r²SCAN": 202, "r²SCAN": 195}, "elastic_constants_in_HSE06_GPa": {"C11": 358, "C12": 180, "C13": 107, "C15": 45, "C22": 421, "C23": 174, "C25": -9, "C33": 305, "C35": 2, "C44": 97, "C46": -11, "C55": 101, "C66": 141}, "band_gap_eV": {"HSE06": 5.72, "DD-r²SCAN": 6.59, "r²SCAN": 4.59}, "gap_under_pressure_meV_per_GPa": {"HSE06": 0.4, "DD-r²SCAN": 7.8, "r²SCAN": 5.4}, "dipole_to_add_per_unit_charge_for_the_conduction_band_in_HSE06_eV": [0.9, 1.7, -2.1, 0.0, -2.7, 0.0]}, "states": [{"charge": 0, "net_spin_μB": 0, "structure_in_HSE06": {"point_group_within_0.1_Å": "1", "in_words": "One W has 1 C at 1.76 Å, 5 O at 2.01 to 2.24 Å and 1 O at 2.48 Å, and lies on a site of Hf, which in the perfect crystal has 7 neighbours at a mean 2.15 Å. One C has 1 W at 1.76 Å and 2 Hf at 2.22 to 2.27 Å, and lies 0.18 Å from a site of O, which in the perfect crystal has 3 neighbours at a mean 2.08 Å.", "nearest_atoms_Å": ["W -0.54 -0.63 0.28", "C 0.55 0.61 -0.30", "O 0.99 -1.88 0.63", "O 0.05 -0.19 2.21", "O -2.12 0.33 1.24", "O -1.20 -2.13 -1.06", "Hf 2.36 1.89 -0.12", "O -1.81 0.28 -1.32", "Hf -0.17 1.40 -2.30", "O -1.77 -2.36 1.56"]}, "Bader_charges_and_volumes_in_HSE06": "W +2.52 e and 10.6 Å³; C -1.27 e and 14.2 Å³; the perfect host's Hf +2.77 e and 9.8 Å³; the perfect host's O -1.39 e and 12.5 Å³", "elastic_dipole_eV": {"HSE06": [-1.9, -1.0, -0.3, -2.4, -1.0, 0.8], "DD-r²SCAN": [-1.6, -1.2, 0.3, -2.5, -1.0, 0.8], "r²SCAN": [-1.4, -0.7, 0.4, -2.4, -1.1, 0.9]}, "relaxation_volume_Å3": {"HSE06": -0.6, "DD-r²SCAN": -0.3, "r²SCAN": -0.2}, "slopes_of_the_formation_energy": {"meV_per_%_of_biaxial_strain": {"(0 0 1)": {"HSE06": 23, "DD-r²SCAN": 27, "r²SCAN": 22}}, "meV_per_%_of_strain_under_uniaxial_stress": {"[1 0 0]": {"HSE06": 10, "DD-r²SCAN": 6, "r²SCAN": 6}}}}, {"charge": -1, "net_spin_μB": 1, "structure_in_HSE06": {"point_group_within_0.04_Å": "1", "in_words": "One W has 1 C at 1.85 Å and 5 O at 2.00 to 2.23 Å, and lies 0.18 Å from a site of Hf, which in the perfect crystal has 7 neighbours at a mean 2.15 Å. One C has 1 W at 1.85 Å and 3 Hf at 2.26 to 2.32 Å, and lies 0.23 Å from a site of O, which in the perfect crystal has 4 neighbours at a mean 2.20 Å. The host's other largest moves are O by 0.38 Å. The largest moments, in μB, are 0.83 on W.", "nearest_atoms_Å": ["W 0.25 0.56 0.69", "C -0.27 -0.56 -0.69", "O 2.01 -0.34 0.97", "O 1.35 2.15 -0.05", "O -0.81 -0.79 1.94", "O -1.26 1.80 1.56", "O 1.02 1.36 2.63", "Hf -1.92 -1.79 0.22", "Hf -1.51 0.36 -2.37", "Hf 0.69 -2.25 -1.95", "O -1.06 2.03 -1.19"]}, "Bader_charges_and_volumes_in_HSE06": "W +2.45 e and 11.0 Å³; C -1.68 e and 14.3 Å³", "elastic_dipole_eV": {"HSE06": [4.7, -1.5, 4.5, -0.4, 1.2, -5.1], "DD-r²SCAN": [6.2, -1.2, 6.8, -0.5, 0.9, -5.4], "r²SCAN": [5.7, -1.2, 6.0, -0.5, 0.8, -5.0]}, "relaxation_volume_Å3": {"HSE06": 2.8, "DD-r²SCAN": 4.7, "r²SCAN": 4.3}, "relaxation_volume_with_the_Fermi_level_at_the_conduction_band_Å3": {"HSE06": 2.7, "DD-r²SCAN": 3.4, "r²SCAN": 3.4}, "slopes_of_the_formation_energy": {"meV_per_%_of_biaxial_strain": {"(0 0 1)": {"HSE06": 14, "DD-r²SCAN": 18, "r²SCAN": 16}}, "meV_per_%_of_strain_under_uniaxial_stress": {"[1 0 0]": {"HSE06": -41, "DD-r²SCAN": -58, "r²SCAN": -52}}}}, {"charge": -2, "net_spin_μB": 2, "structure_in_HSE06": {"point_group_within_0.04_Å": "1", "in_words": "One W has 1 C at 2.04 Å and 6 O at 2.07 to 2.23 Å, and lies on a site of Hf, which in the perfect crystal has 7 neighbours at a mean 2.15 Å. One C has 1 W at 2.04 Å and 3 Hf at 2.10 to 2.17 Å, and lies on a site of O, which in the perfect crystal has 4 neighbours at a mean 2.20 Å. The largest moments, in μB, are 1.40 on W.", "nearest_atoms_Å": ["W 0.44 -0.74 -0.54", "C -0.45 0.74 0.54", "O 2.24 0.26 -0.37", "O 1.29 -1.52 1.20", "Hf 0.07 2.19 1.97", "O -0.07 0.67 -2.12", "Hf -1.61 1.74 -1.00", "Hf -2.06 -0.32 1.53", "O -1.10 -1.96 0.40", "O 1.74 -2.31 -1.34", "O -0.60 -1.81 -2.19"]}, "Bader_charges_and_volumes_in_HSE06": "W +2.29 e and 11.7 Å³; C -1.83 e and 14.0 Å³", "elastic_dipole_eV": {"HSE06": [10.5, 1.6, 2.4, 0.8, -3.2, -0.7], "DD-r²SCAN": [12.9, 1.9, 6.2, 0.8, -3.7, -0.9], "r²SCAN": [11.6, 1.6, 5.0, 0.6, -3.5, -0.8]}, "relaxation_volume_Å3": {"HSE06": 4.7, "DD-r²SCAN": 7.7, "r²SCAN": 6.9}, "relaxation_volume_with_the_Fermi_level_at_the_conduction_band_Å3": {"HSE06": 4.6, "DD-r²SCAN": 5.2, "r²SCAN": 5.1}, "slopes_of_the_formation_energy": {"meV_per_%_of_biaxial_strain": {"(0 0 1)": {"HSE06": -110, "DD-r²SCAN": -100, "r²SCAN": -95}}, "meV_per_%_of_strain_under_uniaxial_stress": {"[1 0 0]": {"HSE06": -111, "DD-r²SCAN": -135, "r²SCAN": -123}}}}], "levels": [{"transition": "(0/-1)", "notes": ["These charges' lowest forms are different centres, on unlike sites, along unlike axes or with their parts exchanged. So this level and its shifts hold only if the defect can move from one to the other."], "above_the_valence_band_eV": {"HSE06": 4.2, "DD-r²SCAN": 4.64, "r²SCAN": 3.53}, "growth_of_its_distance_from_the_valence_band_meV_per_GPa": {"HSE06": 21, "DD-r²SCAN": 31, "r²SCAN": 28}, "growth_of_its_distance_from_the_conduction_band_meV_per_GPa": {"HSE06": -21, "DD-r²SCAN": -23, "r²SCAN": -22}}, {"transition": "(-1/-2)", "notes": ["These charges' lowest forms are different centres, on unlike sites, along unlike axes or with their parts exchanged. So this level and its shifts hold only if the defect can move from one to the other."], "above_the_valence_band_eV": {"HSE06": 5.0, "DD-r²SCAN": 5.45, "r²SCAN": 4.25}, "growth_of_its_distance_from_the_valence_band_meV_per_GPa": {"HSE06": 12, "DD-r²SCAN": 19, "r²SCAN": 16}, "growth_of_its_distance_from_the_conduction_band_meV_per_GPa": {"HSE06": -11, "DD-r²SCAN": -11, "r²SCAN": -11}}], "agreement_of_the_methods": "Each of the defect's volumes and slopes has 3 methods. Of the 14 that aren't close to zero, they agree on every sign, and their range is a median 23% of the largest size. They agree on the order of the charges' volumes.", "series_in_HSE06": {"hydrostatic_pressure": {"volume_change_%": [-1.5, 0.0, 1.5], "pressure_GPa": [3.05, 0.0, -3.16], "band_gap_eV": [5.732, 5.718, 5.723], "charge_0": {"change_in_formation_energy_meV": [-12, 0, 11], "mean_distance_from_W_to_its_1_nearest_C_Å": [1.76, 1.76, 1.761], "mean_distance_from_C_to_its_1_nearest_W_Å": [1.76, 1.76, 1.761]}, "charge_-1": {"change_in_formation_energy_meV": [68, 0, -45], "mean_distance_from_W_to_its_1_nearest_C_Å": [1.846, 1.848, 1.849], "mean_distance_from_C_to_its_1_nearest_W_Å": [1.846, 1.848, 1.849]}, "charge_-2": {"change_in_formation_energy_meV": [118, 0, -72], "mean_distance_from_W_to_its_1_nearest_C_Å": [2.027, 2.037, 2.046], "mean_distance_from_C_to_its_1_nearest_W_Å": [2.027, 2.037, 2.046]}, "(0/-1)_between_different_centres_above_the_valence_band_eV": [4.275, 4.196, 4.14], "(-1/-2)_between_different_centres_above_the_valence_band_eV": [5.049, 4.999, 4.971]}, "biaxial_strain_on_(0 0 1)": {"strain_%": [-2.0, -1.0, 0.0, 1.0, 2.0], "stress_GPa": [-8.91, -4.41, 0.0, 4.24, 8.28], "volume_change_per_unit_strain": 1.08, "band_gap_eV": [5.882, 5.782, 5.718, 5.67, 5.63], "rise_of_the_valence_top_beyond_its_mean_slope_meV": [-37, -8, 0, -7, -28], "charge_0": {"change_in_formation_energy_meV": [-58, -26, 0, 18, 25], "mean_distance_from_W_to_its_1_nearest_C_Å": [1.753, 1.757, 1.76, 1.763, 1.766], "mean_distance_from_C_to_its_1_nearest_W_Å": [1.753, 1.757, 1.76, 1.763, 1.766]}, "charge_-1": {"change_in_formation_energy_meV": [-17, -13, 0, 15, 28], "mean_distance_from_W_to_its_1_nearest_C_Å": [1.84, 1.844, 1.848, 1.851, 1.855], "mean_distance_from_C_to_its_1_nearest_W_Å": [1.84, 1.844, 1.848, 1.851, 1.855]}, "charge_-2": {"change_in_formation_energy_meV": [256, 116, 0, -101, -188], "mean_distance_from_W_to_its_1_nearest_C_Å": [2.029, 2.032, 2.037, 2.041, 2.045], "mean_distance_from_C_to_its_1_nearest_W_Å": [2.029, 2.032, 2.037, 2.041, 2.045]}, "(0/-1)_between_different_centres_above_the_valence_band_eV": [4.236, 4.209, 4.196, 4.192, 4.199], "(-1/-2)_between_different_centres_above_the_valence_band_eV": [5.271, 5.127, 4.999, 4.883, 4.782]}, "uniaxial_stress_along_[1 0 0]": {"strain_%": [-1.0, 0.0, 1.0], "stress_GPa": [-2.48, 0.0, 2.59], "volume_change_per_unit_strain": 0.49, "band_gap_eV": [5.737, 5.718, 5.7], "charge_0": {"change_in_formation_energy_meV": [-10, 0, 9], "mean_distance_from_W_to_its_1_nearest_C_Å": [1.759, 1.76, 1.761], "mean_distance_from_C_to_its_1_nearest_W_Å": [1.759, 1.76, 1.761]}, "charge_-1": {"change_in_formation_energy_meV": [43, 0, -40], "mean_distance_from_W_to_its_1_nearest_C_Å": [1.847, 1.848, 1.848], "mean_distance_from_C_to_its_1_nearest_W_Å": [1.847, 1.848, 1.848]}, "charge_-2": {"change_in_formation_energy_meV": [114, 0, -107], "mean_distance_from_W_to_its_1_nearest_C_Å": [2.035, 2.037, 2.038], "mean_distance_from_C_to_its_1_nearest_W_Å": [2.035, 2.037, 2.038]}, "(0/-1)_between_different_centres_above_the_valence_band_eV": [4.248, 4.196, 4.146], "(-1/-2)_between_different_centres_above_the_valence_band_eV": [5.07, 4.999, 4.932]}}, "run_times": ["HSE06 relaxation and search for lower states of the perfect supercell, in the DFT code (144 atoms): 42 s on one H200.", "HSE06 relaxation and search for lower states, in the DFT code, 3 runs (144 atoms): 45 to 48 s each on one H100.", "HSE06 relaxations and searches for lower states under strain of the perfect supercell, in the DFT code, 2 runs (144 atoms): 76 to 92 s each on one H200.", "HSE06 relaxations and searches for lower states under strain of the perfect supercell, in the DFT code (144 atoms): 138 s on one H100.", "HSE06 relaxations and searches for lower states under strain, in the DFT code, 3 runs (144 atoms): 306 to 320 s each on one H100.", "DD-r²SCAN relaxation and search for lower states of the perfect supercell, in the DFT code (144 atoms): 56 s on one H200.", "DD-r²SCAN relaxation and search for lower states, in the DFT code, 3 runs (144 atoms): 63 to 70 s each on one H100.", "r²SCAN relaxation and search for lower states of the perfect supercell, in the DFT code (144 atoms): 178 s on 16 vCPUs (AMD EPYC).", "r²SCAN relaxation and search for lower states, in the DFT code, 3 runs (144 atoms): 390 to 472 s each on 16 vCPUs (AMD EPYC 9755)."]}